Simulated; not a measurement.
{"series": "Core-level shifts of the host's atoms around a guest on a site of O next to an interstitial H in bixbyite Sc₂O₃", "what_changes": "the guest and the charge, and with them at times the shape or the kind of site", "about": "These values are gathered from the members' own records, and the series may have further members that aren't given here. A pair of members is compared in the methods that have both. The methods disagree on it if two put it in opposite orders, each by more than any stated margin, and it's otherwise too close to tell if one is within that margin. Signs are counted likewise. A percentage is null where the mean size is within the margin. Agreement between methods doesn't show that they're right.", "quantities": [{"quantity": "the Sc 2p shift of the defect's own Sc, or else of the one whose bonds it changes most, or if our count of bonds finds none, of the one within 5.5 Å that has the largest initial-state shift, against its own site in the perfect crystal (or, if it's on none, the mean of the sites), in eV", "methods_and_checks": ["Each is a ΔSCF shift in VASP, with a whole core hole, on r²SCAN's structure in a cell of 160 sites, and is positive for a higher binding energy. A small v is a vacancy. This method missed its lab check: r²SCAN's shifts of hosts' atoms were a mean 56% off those measured for the same bonds at surfaces, at interfaces and in films, mostly too large at charged defects and too small at neutral ones, and its shifts of guests were 89% off. That of Si–H in silicon had the wrong sign, and no metal's line was checked."], "members": [{"member": "F_O–H_i(0)", "note": "The Sc is on or near a site of its own, 2.0 Å from the nearest part of the defect, and has 1 H at 1.97 Å, 5 O at 2.05 to 2.20 Å and 1 F at 2.47 Å. Another Sc's initial-state shift in r²SCAN is the other way, +0.27 eV against this one's -0.06.", "r²SCAN": -0.27, "HSE06": -0.33, "PBEsol": -0.28}, {"member": "N_O–H_i(0)", "note": "The Sc is on or near a site of its own, 2.1 Å from the nearest part of the defect, and has 5 O at 2.11 to 2.14 Å, 1 N at 2.14 Å and 1 H at 2.18 Å.", "r²SCAN": -0.35, "HSE06": -0.38, "PBEsol": -0.33}], "agreement": {"margin": 0.1, "all methods": {"on_each_member's_sign": {"agree": 2, "disagree": 0}, "on_each_pair's_order": {"agree": 0, "disagree": 0, "too_close_to_tell": 1}}, "HSE06 against r²SCAN": {"on_each_member's_sign": {"agree": 2, "disagree": 0}, "on_each_pair's_order": {"agree": 0, "disagree": 0, "too_close_to_tell": 1}, "mean_difference": -0.045, "mean_absolute_difference_as_percent_of_the_mean_size": 14.5, "mean_absolute_difference_in_changes_between_members_as_percent_of_their_mean_size": null}, "PBEsol against r²SCAN": {"on_each_member's_sign": {"agree": 2, "disagree": 0}, "on_each_pair's_order": {"agree": 0, "disagree": 0, "too_close_to_tell": 1}, "mean_difference": 0.005, "mean_absolute_difference_as_percent_of_the_mean_size": 4.8, "mean_absolute_difference_in_changes_between_members_as_percent_of_their_mean_size": null}}}, {"quantity": "the O 1s shift of any O that is bonded to H, or else of the defect's own O, or else of the one whose bonds it changes most, or if our count of bonds finds none, of the one within 5.5 Å that has the largest initial-state shift, against its own site in the perfect crystal (or, if it's on none, the mean of the sites), in eV", "methods_and_checks": ["Each is a ΔSCF shift in VASP, with a whole core hole, on r²SCAN's structure in a cell of 160 sites, and is positive for a higher binding energy. A small v is a vacancy. This method missed its lab check: r²SCAN's shifts of hosts' atoms were a mean 56% off those measured for the same bonds at surfaces, at interfaces and in films, mostly too large at charged defects and too small at neutral ones, and its shifts of guests were 89% off. That of Si–H in silicon had the wrong sign, and no metal's line was checked."], "members": [{"member": "F_O–H_i(0)", "note": "The O is on or near a site of its own, 4.2 Å from the nearest part of the defect, and has 4 Sc at 2.03 to 2.18 Å. It was chosen for its initial-state shift. Another O's initial-state shift in r²SCAN is the other way, -0.18 eV against this one's +0.22.", "r²SCAN": 0.25, "HSE06": 0.26, "PBEsol": 0.24}, {"member": "N_O–H_i(0)", "note": "The O is on or near a site of its own, 2.7 Å from the nearest part of the defect, and has 4 Sc at 2.06 to 2.19 Å. It was chosen for its initial-state shift.", "r²SCAN": -0.09, "HSE06": -0.09, "PBEsol": -0.08}], "agreement": {"margin": 0.1, "all methods": {"on_each_member's_sign": {"agree": 1, "disagree": 0, "too_close_to_tell": 1}, "on_each_pair's_order": {"agree": 1, "disagree": 0}}, "HSE06 against r²SCAN": {"on_each_member's_sign": {"agree": 1, "disagree": 0, "too_close_to_tell": 1}, "on_each_pair's_order": {"agree": 1, "disagree": 0}, "mean_difference": 0.005, "mean_absolute_difference_as_percent_of_the_mean_size": 2.9, "mean_absolute_difference_in_changes_between_members_as_percent_of_their_mean_size": 2.9}, "PBEsol against r²SCAN": {"on_each_member's_sign": {"agree": 1, "disagree": 0, "too_close_to_tell": 1}, "on_each_pair's_order": {"agree": 1, "disagree": 0}, "mean_difference": 0.0, "mean_absolute_difference_as_percent_of_the_mean_size": 5.9, "mean_absolute_difference_in_changes_between_members_as_percent_of_their_mean_size": 5.9}}}]}